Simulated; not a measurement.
{"formula": "Sb4O7", "space_group": "P-1", "property": "Bader charges", "method": {"name": "r²SCAN, with Bader's analysis of the density", "program": "our DFT code", "known_error": "In our tests on over 100 crystals, our DFT code's and VASP's mean charges of an element differed by 0.01 e in the median, and by about 0.3 e at most, in perchlorates, where our DFT code's match a calculation with all the electrons."}, "notes": ["Sites are numbered by element in the order of the structure's list, and are given only where an element's atoms differ by 0.05 e or more.", "A Bader charge is not an oxidation state: in a salt it's usually smaller, and in an alloy it also counts how the atoms share the space.", "Our own script averages the atoms' charges, and gives any maximum of the density on a bond between two like atoms of a non-metal or metalloid to those atoms.", "The values leave out spin–orbit coupling.", "The remaining notes are on the crystal's structure and ground state.", "The gap in r²SCAN is typically 20 to 30% too narrow, by our tests."], "caution": "The crystal's structure or ground state is in some doubt; see the notes after the results.", "structure": {"cell": {"a": 6.633, "b": 7.424, "c": 7.396, "alpha": 68.09, "beta": 85.11, "gamma": 75.57}, "sites": [["Sb", "1a", 0, 0, 0], ["Sb", "1b", 0, 0, 0.5], ["Sb", "2i", 0.2444, 0.5354, 0.399], ["Sb", "2i", 0.2859, 0.5561, 0.8592], ["Sb", "2i", 0.4546, 0.0291, 0.2385], ["O", "2i", 0.0992, 0.712, 0.1505], ["O", "2i", 0.1133, 0.9416, 0.764], ["O", "2i", 0.2098, 0.7478, 0.5179], ["O", "2i", 0.2075, 0.1485, 0.3697], ["O", "2i", 0.2809, 0.0475, 0.0238], ["O", "2i", 0.4812, 0.3236, 0.1151], ["O", "2i", 0.4814, 0.4138, 0.7051]], "relaxed_in": "r²SCAN", "starting_structure": "a guess, made by putting other elements into another crystal's structure, and relaxing or resizing it with learned potentials"}, "values": {"mean_charges_e": {"Sb": 2.27, "O": -1.3}, "charges_of_unlike_sites_e": {"Sb1": 3.11, "Sb2": 3.1, "Sb3": 1.97, "Sb4": 2.01, "Sb5": 2.0}, "mean_basin_volumes_Å3": {"Sb": 16.6, "O": 13.9}}, "ground_state": {"method": "r²SCAN", "program": "our DFT code", "energy_above_hull_meV_per_atom": 44, "magnetic_order": "none"}, "notes_on_the_results": {"notes": ["The remaining notes are on the crystal's structure and ground state.", "Learned potentials relaxed some other structures of this formula and put them higher, and DFT didn't calculate them, so one may still be lower."]}, "run_times": {"this_property": ["Our DFT code, r²SCAN single point with Bader charges (22 atoms, 120 k-points): 17 s on 16 vCPUs (AMD EPYC)."]}}